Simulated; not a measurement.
{"series": "The (31-44) twin boundary in WC type crystals", "what_changes": "the crystal", "about": "These values are gathered from the members' own records, and the series may have further members that aren't given here. A pair of members is compared in the methods that have both. The methods disagree on it if two put it in opposite orders, each by more than any stated margin, and it's otherwise too close to tell if one is within that margin. Signs are counted likewise. A percentage is null where the mean size is within the margin. Agreement between methods doesn't show that they're right.", "quantities": [{"quantity": "the boundary's energy, in J/m²", "methods_and_checks": [{"for": ["MoP", "WC"], "about": "DFT at 0 K in the DFT code, on the lowest form that a search with potentials found, but for any that was set aside. r²SCAN relaxed it, and PBEsol and RPBE are single points, scaled to their own bulk volumes. The boundary has the crystal's own composition. The parted faces keep the boundary's repeat, with no larger reconstruction, and may keep part of the boundary. A larger repeat or a further search may find a weaker cut. Our energies of conducting compounds' boundaries have no lab check, as we found no usable measurement."}, {"for": ["TaN"], "about": "DFT at 0 K in the DFT code, on the lowest form that a search with potentials found, but for any that was set aside. r²SCAN relaxed it, and PBEsol and RPBE are single points, scaled to their own bulk volumes. The boundary has the crystal's own composition. The parted faces keep the boundary's repeat, or a small multiple of it, with no larger reconstruction, and may keep part of the boundary. A larger repeat or a further search may find a weaker cut. Our energies of conducting compounds' boundaries have no lab check, as we found no usable measurement."}], "members": [{"member": "MoP", "r²SCAN": 1.652, "PBEsol": 1.631, "RPBE": 1.465}, {"member": "TaN", "note": "Few or none of the search's random starts led straight to this form, so a lower one may well exist. ", "r²SCAN": 3.361, "PBEsol": 3.316, "RPBE": 2.895}, {"member": "WC", "r²SCAN": 3.956, "PBEsol": 3.931, "RPBE": 3.639}], "agreement": {"margin": 0.02, "all methods": {"on_each_member's_sign": {"agree": 3, "disagree": 0}, "on_each_pair's_order": {"agree": 3, "disagree": 0}}, "PBEsol against r²SCAN": {"on_each_member's_sign": {"agree": 3, "disagree": 0}, "on_each_pair's_order": {"agree": 3, "disagree": 0}, "mean_difference": -0.0303, "mean_absolute_difference_as_percent_of_the_mean_size": 1.0, "mean_absolute_difference_in_changes_between_members_as_percent_of_their_mean_size": 1.0}, "RPBE against r²SCAN": {"on_each_member's_sign": {"agree": 3, "disagree": 0}, "on_each_pair's_order": {"agree": 3, "disagree": 0}, "mean_difference": -0.323, "mean_absolute_difference_as_percent_of_the_mean_size": 10.8, "mean_absolute_difference_in_changes_between_members_as_percent_of_their_mean_size": 12.1}}}, {"quantity": "the work of separation, in J/m²", "methods_and_checks": [{"for": ["MoP", "WC"], "about": "DFT at 0 K in the DFT code, on the lowest form that a search with potentials found, but for any that was set aside. r²SCAN relaxed it, and PBEsol and RPBE are single points, scaled to their own bulk volumes. The boundary has the crystal's own composition. The parted faces keep the boundary's repeat, with no larger reconstruction, and may keep part of the boundary. A larger repeat or a further search may find a weaker cut. Our energies of conducting compounds' boundaries have no lab check, as we found no usable measurement."}, {"for": ["TaN"], "about": "DFT at 0 K in the DFT code, on the lowest form that a search with potentials found, but for any that was set aside. r²SCAN relaxed it, and PBEsol and RPBE are single points, scaled to their own bulk volumes. The boundary has the crystal's own composition. The parted faces keep the boundary's repeat, or a small multiple of it, with no larger reconstruction, and may keep part of the boundary. A larger repeat or a further search may find a weaker cut. Our energies of conducting compounds' boundaries have no lab check, as we found no usable measurement."}], "members": [{"member": "MoP", "r²SCAN": 2.64, "PBEsol": 3.1, "RPBE": 2.2}, {"member": "TaN", "note": "Few or none of the search's random starts led straight to this form, so a lower one may well exist. ", "r²SCAN": 3.64, "PBEsol": 3.96, "RPBE": 2.79}, {"member": "WC", "r²SCAN": 4.5, "PBEsol": 4.91, "RPBE": 3.81}], "agreement": {"margin": 0.04, "all methods": {"on_each_member's_sign": {"agree": 3, "disagree": 0}, "on_each_pair's_order": {"agree": 3, "disagree": 0}}, "PBEsol against r²SCAN": {"on_each_member's_sign": {"agree": 3, "disagree": 0}, "on_each_pair's_order": {"agree": 3, "disagree": 0}, "mean_difference": 0.397, "mean_absolute_difference_as_percent_of_the_mean_size": 11.0, "mean_absolute_difference_in_changes_between_members_as_percent_of_their_mean_size": 7.5}, "RPBE against r²SCAN": {"on_each_member's_sign": {"agree": 3, "disagree": 0}, "on_each_pair's_order": {"agree": 3, "disagree": 0}, "mean_difference": -0.66, "mean_absolute_difference_as_percent_of_the_mean_size": 18.4, "mean_absolute_difference_in_changes_between_members_as_percent_of_their_mean_size": 22.0}}}, {"quantity": "the excess volume, in Å³/Å²", "methods_and_checks": [{"for": ["MoP", "WC"], "about": "DFT at 0 K in the DFT code, on the lowest form that a search with potentials found, but for any that was set aside. r²SCAN relaxed it, and PBEsol and RPBE are single points, scaled to their own bulk volumes. The boundary has the crystal's own composition. The parted faces keep the boundary's repeat, with no larger reconstruction, and may keep part of the boundary. A larger repeat or a further search may find a weaker cut. Our energies of conducting compounds' boundaries have no lab check, as we found no usable measurement."}, {"for": ["TaN"], "about": "DFT at 0 K in the DFT code, on the lowest form that a search with potentials found, but for any that was set aside. r²SCAN relaxed it, and PBEsol and RPBE are single points, scaled to their own bulk volumes. The boundary has the crystal's own composition. The parted faces keep the boundary's repeat, or a small multiple of it, with no larger reconstruction, and may keep part of the boundary. A larger repeat or a further search may find a weaker cut. Our energies of conducting compounds' boundaries have no lab check, as we found no usable measurement."}], "members": [{"member": "MoP", "r²SCAN": 0.3}, {"member": "TaN", "note": "Few or none of the search's random starts led straight to this form, so a lower one may well exist. "}, {"member": "WC", "r²SCAN": 0.24}]}]}